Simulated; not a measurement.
{"series": "Adsorption of aldehydes and ketones on amorphous Al₂O₃ with 7.2 OH per nm²", "what_changes": "the groups on the carbonyl", "about": "These values are gathered from the members' own records, and the series may have further members that aren't given here. A pair of members is compared in the methods that have both. The methods disagree on it if two put it in opposite orders, each by more than any stated margin, and it's otherwise too close to tell if one is within that margin. Signs are counted likewise. A percentage is null where the mean size is within the margin. Agreement between methods doesn't show that they're right.", "quantities": [{"quantity": "adsorption energy, in eV", "methods_and_checks": ["Plane-wave PAW DFT, with one adsorbate in a periodic slab's cell. A learned potential proposed the poses, r²SCAN+rVV10 relaxed the best, and the other functionals took its lowest structure, which they relaxed again on metals and left as it was elsewhere, so another form may be lower in them. Each value is for the lowest structure found in which the adsorbate stays whole, counted from the clean slab and the free adsorbate, and is negative for binding. A member that reacted in every start, or in effect in its lowest structure, is missing. Reactions weren't searched for and no barrier was calculated, so a member with no remark on a lower product may be only metastable too. Members can also differ in their cell, as each one's coverage shows, and unlike surfaces in their slab's thickness and in how fully they're ended."], "members": [{"member": "HCHO", "note": "0.9 per nm²; O bonded to the surface's Al at 2.02 Å; counted from a metastable form of the clean slab; the search also met a lower product of a reaction, at -1.14 eV in r²SCAN+rVV10; its class is unchecked against measurements", "r²SCAN+rVV10": -0.93, "rev-vdW-DF2": -0.81, "RPBE-D3": -0.72, "HSE06-D3": -0.84, "ωB97M-V": -0.93}, {"member": "MeCHO", "note": "0.9 per nm²; O bonded to the surface's Al at 2.00 Å; counted from a metastable form of the clean slab; the search also met a lower product of a reaction, at -1.14 eV in r²SCAN+rVV10; its class is unchecked against measurements", "r²SCAN+rVV10": -1.08, "rev-vdW-DF2": -0.95, "RPBE-D3": -0.86, "HSE06-D3": -0.99, "ωB97M-V": -1.08}, {"member": "acetone", "note": "0.9 per nm²; O bonded to the surface's Al at 1.95 Å; counted from a metastable form of the clean slab; its class is unchecked against measurements", "r²SCAN+rVV10": -1.17, "rev-vdW-DF2": -1.05, "RPBE-D3": -0.97, "HSE06-D3": -1.09, "ωB97M-V": -1.15}, {"member": "butanal", "note": "0.9 per nm²; O bonded to the surface's Al at 1.99 Å; counted from a metastable form of the clean slab; its class is unchecked against measurements", "r²SCAN+rVV10": -1.21, "rev-vdW-DF2": -1.06, "RPBE-D3": -0.98, "HSE06-D3": -1.15, "ωB97M-V": -1.22}, {"member": "benzaldehyde", "note": "0.9 per nm²; O bonded to the surface's Al at 2.00 Å; counted from a metastable form of the clean slab; its class is unchecked against measurements", "r²SCAN+rVV10": -1.21, "rev-vdW-DF2": -1.08, "RPBE-D3": -1.04, "HSE06-D3": -1.21, "ωB97M-V": -1.23}], "agreement": {"margin": 0.05, "all methods": {"on_each_member's_sign": {"agree": 5, "disagree": 0}, "on_each_pair's_order": {"agree": 7, "disagree": 0, "too_close_to_tell": 3}}, "rev-vdW-DF2 against r²SCAN+rVV10": {"on_each_member's_sign": {"agree": 5, "disagree": 0}, "on_each_pair's_order": {"agree": 7, "disagree": 0, "too_close_to_tell": 3}, "mean_difference": 0.13, "mean_absolute_difference_as_percent_of_the_mean_size": 11.6, "mean_absolute_difference_in_changes_between_members_as_percent_of_their_mean_size": 10.1}, "RPBE-D3 against r²SCAN+rVV10": {"on_each_member's_sign": {"agree": 5, "disagree": 0}, "on_each_pair's_order": {"agree": 7, "disagree": 0, "too_close_to_tell": 3}, "mean_difference": 0.206, "mean_absolute_difference_as_percent_of_the_mean_size": 18.4, "mean_absolute_difference_in_changes_between_members_as_percent_of_their_mean_size": 20.3}, "HSE06-D3 against r²SCAN+rVV10": {"on_each_member's_sign": {"agree": 5, "disagree": 0}, "on_each_pair's_order": {"agree": 7, "disagree": 0, "too_close_to_tell": 3}, "mean_difference": 0.064, "mean_absolute_difference_as_percent_of_the_mean_size": 5.7, "mean_absolute_difference_in_changes_between_members_as_percent_of_their_mean_size": 30.4}, "ωB97M-V against r²SCAN+rVV10": {"on_each_member's_sign": {"agree": 5, "disagree": 0}, "on_each_pair's_order": {"agree": 7, "disagree": 0, "too_close_to_tell": 3}, "mean_difference": -0.002, "mean_absolute_difference_as_percent_of_the_mean_size": 0.9, "mean_absolute_difference_in_changes_between_members_as_percent_of_their_mean_size": 13.0}}}]}